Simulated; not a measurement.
{"material": "Pm-3m TmIn₃(110) on R-3c Al₆Ge₅(10-11)", "family": "metals on semiconductors and insulators", "design": {"substrate": "Al6Ge5", "film": "TmIn3", "fit": 1}, "method": "One abrupt interface between two stoichiometric slabs in vacuum, at 0 K, with the film strained to the substrate. Indices are on the axes of each space group's standard setting. Each crystal was relaxed beforehand in r²SCAN+rVV10 in VASP. The learned potential PET-MAD ranked its faces and endings, and with D3 chose the arrangement, and but for magnetic metals and some other magnets set the film's thinning and inner displacements and each slab's far face, which DFT holds as they are. r²SCAN+rVV10 in our DFT code (PAW, 480 eV, dipole correction) relaxed up to 6 Å on each side of the interface, and the same atoms of each slab alone, for up to three pairs of endings. The values are those of the pair with the highest work of separation less the cost of its two cuts, which is the potential's less what the bare slabs gain in DFT. That pair's bare substrate is then looked up in a table, made once beforehand, of the slabs that this library's calculations relaxed for the same cut of that face. The lowest in the same cell and on the same k-mesh is taken, unless one on another mesh, or in a smaller cell that tiles this one, is clearly lower. Any with more paired anions is passed over. The table's slab is run as it stands, in this cell and on this k-mesh, and here it's 0.29 J/m² lower than the search's own. So the work of separation, the substrate's bare levels and the dipole are that slab's. The bare film is the search's own, and may not be its lowest. The field that carries the joined cell's band edges to the interface is still fitted with the search's own slab. Band edges are those of the unstrained bulk crystals in HSE06, plus any spin–orbit shift, lined up by the atoms' potentials in each slab's middle, and followed to the interface along any field there. The spin–orbit shifts of Al₆Ge₅ are from r²SCAN in VASP.", "check_against_measurements": {"summary": "The barriers were compared with published measurements on 249 pairs, whatever face was measured and with a pair's two barriers related by its measured gap, and were 0.45 eV off for electrons and 0.53 for holes (root mean square), with the largest misses on wide gaps. Their differences between two substrates under one metal beat predicting none, though for electrons only narrowly without the gaps of over 5 eV, but those between two metals on one substrate didn't: they were 0.44 eV off against 0.38, though 70% of those measured at 0.2 eV or more had the right sign. The works were compared with those of 62 pairs, mostly from liquid drops on ceramics or glass and then raised by 28% (the median by which the solid metals' calculated surface energies exceed their liquids' measured surface tensions), and were 0.76 J/m² too high on average, most of all on nitrides, SiC and diamond, and their differences were worse than predicting none (1.04 against 0.54 J/m²). The dipole is unchecked. Where two metals' barriers were calculated to differ by 0.65 eV or more, the measured difference was typically a third of that, so a ranking of metals is the calculation's, and may not hold in real contacts. The 25 electron barriers that were calculated at 0.6 eV or less, with 1.5 eV or more for holes, were 0.5 eV too low on average. About a fifth of the library was added after this comparison: most of its magnets, ordered alloys and semimetals, every crystal of over 24 atoms, and those with Pr, Nd or a noble gas. Eleven electron barriers with those metals, seven of them Cr's, were then 0.77 eV off, or 0.43 without Cr on BN, which was 2.2 eV too low. Three more were stopped unfinished.", "properties": {"electron barrier": {"bar": "missed, with an error in a change of substrate of 0.63 eV, against a bar of 0.40 and 1.31 for predicting no change", "least_change_taken_as_resolved": "0.65 eV"}, "hole barrier": {"bar": "missed, with an error in a change of substrate of 0.80 eV, against a bar of 0.40 and 1.71 for predicting no change", "least_change_taken_as_resolved": "0.8 eV"}}, "failed": {"a barrier's change between two metals on one substrate": "an error of 0.44 eV, against a bar of 0.40 and 0.38 for predicting no change", "work of separation": "an error in a change of 1.04 J/m², against a bar of 0.45 and 0.54 for predicting no change"}}, "known_limit": "Against measurements of liquid metals on crystals with a gap, this method's works of separation did worse than predicting no change. They are those of ideal, clean faces, and can be many times the measured ones, above all on diamond, SiC and nitrides. Where our DFT code holds a lanthanide's 4f shell in the core, it uses pslibrary's PAW files with an added f projector. That projector was set by agreement with VASP, so a repeat in VASP isn't wholly independent.", "warnings": ["The 4f electrons of Tm are held in the core, as for a trivalent atom, by pslibrary's PAW files with an added f projector that was set by agreement with VASP.", "Nothing tests how far the two crystals would react in time, or whether this interface could be grown. Other faces, endings or oxygen contents can give very different values."], "caution": "Some of these results are doubtful; see the notes after them.", "substrate": {"formula": "Al6Ge5", "space_group": "R-3c", "lattice_lengths_A": [11.421, 11.421, 11.629], "face": "(10-11)", "cells_in_the_ending": 1, "outer_planes_before_relaxing": "Al, AlGe at 0.8 Å, AlGe at 1.3 Å, Ge at 2.0 Å (the cut goes through a plane of Al₂, and leaves it partly filled, with Al)", "on_the_relaxed_bare_face": "each element's outermost atom lies at a depth of 0.0 Å for Ge and 0.3 Å for Al", "hse06_gap_eV": 0.79, "r2scan_rvv10_gap_without_spin_orbit_coupling_eV": 0.7, "spin_orbit_coupling_included": true, "bare_ionisation_energy_eV": 4.71, "bare_electron_affinity_eV": 3.92}, "film": {"formula": "TmIn3", "space_group": "Pm-3m", "lattice_lengths_A": [4.554, 4.554, 4.554], "face": "(110)", "cells_in_the_ending": 1, "outer_planes_before_relaxing": "TmIn, In₂ at 1.6 Å", "on_the_relaxed_bare_face": "each element's outermost atom lies at a depth of 0.0 Å for In and 0.3 Å for Tm", "note": "The lattice lengths are the unstrained crystal's, and the bare levels the strained film's.", "bare_work_function_eV": 3.53}, "fit": "4 cells of TmIn₃(110) on 2 of Al₆Ge₅(10-11), with [1-1-1] along [1-10-1], in 116.2 Å² and 196 atoms; the film is strained by +3.3% and −4.1% in the plane and +1.0% along its normal", "values": {"electron_barrier_eV": 0.46, "hole_barrier_eV": 0.33, "work_of_separation_J_per_m2": 1.5, "shortest_distance_across_A": 2.68, "interface_dipole_eV": -0.85}, "standard_errors": {}, "definitions": {"electron_barrier_eV": "The substrate's conduction edge less the Fermi level.", "hole_barrier_eV": "The Fermi level less the substrate's valence edge.", "work_of_separation_J_per_m2": "The energy to part the interface into two relaxed slabs, with the film still strained.", "shortest_distance_across_A": "The shortest distance between an atom of the substrate and one of the film.", "interface_dipole_eV": "How far joining raises the film's levels against the substrate's, from where a common vacuum level puts them."}, "search": ["the learned potential PET-MAD, with D3's dispersion, relaxed 32 placings of 2 pairs of endings, and has a work of separation of 1.87 J/m² for this one, against its own bare slabs", "Al₆Ge₅ ends, before relaxing and in one cell of its face, in Al, AlGe at 0.8 Å, AlGe at 1.3 Å, Ge at 2.0 Å (the cut goes through a plane of Al₂, and leaves it partly filled, with Al)", "TmIn₃ ends, before relaxing and in one cell of its face, in TmIn, In₂ at 1.6 Å", "the potential has no spin, and was given Y in place of Tm"], "other_endings": ["with TmIn₃ ending in In₂, TmIn at 1.6 Å, the search's own cells rank 0.47 J/m² behind in the same DFT, and that pair was taken no further"], "bonding": "shortest distance across 2.68 Å (In–Ge, the film's atom first); contacts within 1.17 times their covalent radii and 0.7 Å of both atoms' shortest: In–Ge 2.6 per nm² at 2.68–3.01 Å, In–Al 6.0 per nm² at 2.75–2.96 Å, Tm–Ge 6.0 per nm² at 2.86–3.14 Å, Tm–Al 7.7 per nm² at 2.91–3.27 Å", "structure": {"cell_A": [[7.649, 0.0, 0.0], [-1.756, 15.197, 0.0], [0.0, 0.0, 48.0]], "symbols": "Al Al Ge Ge Al Ge Al Ge Ge Al Al Al Al Ge Ge Al Ge Al Ge Ge Al Al Al Al Ge Ge Al Ge Al Ge Ge Al Al Al Al Ge Ge Al Ge Al Ge Ge Al Al Al Al Ge Ge Al Ge Al Ge Ge Al Al Al Al Ge Ge Al Ge Al Ge Ge Al Al Al Al Ge Ge Al Ge Al Ge Ge Al Al Al Al Ge Ge Al Ge Al Ge Ge Al Al Al Al Ge Ge Al Ge Al Ge Ge Al Al Al Al Ge Ge Al Ge Al Ge Ge Al Al Al Al Ge Ge Al Ge Al Ge Ge Al Al Al Al Ge Ge Al Ge Al Ge Ge Al Al In In Tm In In In Tm In In In Tm In In In Tm In In In Tm In In In Tm In In In Tm In In In Tm In In In Tm In In In Tm In In In Tm In In In Tm In In In Tm In In In Tm In In In Tm In In In Tm In", "substrate_atoms": 132, "positions_from_the_learned_potential_A": [[6.13, 3.39, 7.05], [4.46, 6.59, 7.19], [6.7, 1.05, 6.68], [3.73, 4.06, 6.99], [1.03, 0.56, 8.09], [-0.39, 5.58, 7.88], [5.07, 4.87, 9.06], [2.4, 2.59, 8.68], [3.46, 6.91, 9.49], [6.18, 1.14, 9.25], [0.39, 3.79, 9.63], [1.08, 6.36, 10.02], [3.82, 1.62, 10.53], [5.85, 3.26, 10.83], [0.32, 0.43, 10.95], [4.15, 5.34, 11.46], [1.82, 4.62, 11.85], [1.3, 2.21, 12.46], [5.86, 6.58, 12.66], [3.54, 0.97, 12.99], [5.13, 3.05, 13.2], [-0.06, 5.07, 13.63], [2.44, 6.19, 13.85], [5.78, 0.61, 14.28], [-0.28, 2.69, 14.49], [4.17, 4.68, 14.82], [1.96, 1.45, 15.02], [0.56, 6.63, 15.62], [5.87, 5.84, 16.22], [2.91, 3.27, 16.43], [5.26, 0.32, 16.75], [7.15, 2.14, 16.96], [1.22, 4.81, 17.39], [2.04, 7.43, 17.62], [4.64, 2.5, 18.05], [6.53, 4.32, 18.26], [1.22, 1.37, 18.58], [5.04, 6.4, 18.79], [2.7, 5.61, 19.39], [2.18, 3.19, 19.99], [6.74, 7.56, 20.19], [4.42, 1.96, 20.52], [6.01, 4.04, 20.73], [0.82, 6.05, 21.16], [3.32, 7.17, 21.38], [6.66, 1.59, 21.81], [0.6, 3.67, 22.02], [5.05, 5.67, 22.35], [2.83, 2.44, 22.55], [2.38, 0.02, 23.2], [6.75, 6.93, 23.63], [3.77, 4.28, 23.92], [6.16, 1.31, 24.27], [0.37, 3.1, 24.43], [2.18, 5.87, 24.94], [3.88, 0.85, 25.22], [5.59, 3.63, 25.44], [0.01, 5.14, 25.99], [2.21, 2.51, 26.0], [6.02, 6.95, 26.24], [3.57, 6.69, 27.04], [2.56, 4.45, 27.64], [0.62, 1.11, 27.49], [4.79, 3.17, 27.71], [-0.03, 3.49, 28.07], [5.71, 0.99, 28.42], [5.25, 10.99, 7.05], [3.58, 14.18, 7.19], [5.83, 8.64, 6.68], [2.86, 11.66, 6.99], [0.15, 8.16, 8.09], [-1.27, 13.18, 7.88], [4.19, 12.47, 9.06], [1.52, 10.18, 8.68], [2.58, 14.51, 9.49], [5.31, 8.74, 9.25], [-0.49, 11.39, 9.63], [0.2, 13.96, 10.02], [2.94, 9.22, 10.53], [4.97, 10.86, 10.83], [-0.56, 8.03, 10.95], [3.27, 12.94, 11.46], [0.95, 12.22, 11.85], [0.43, 9.81, 12.46], [4.98, 14.17, 12.66], [2.66, 8.57, 12.99], [4.25, 10.65, 13.2], [-0.94, 12.67, 13.63], [1.57, 13.79, 13.85], [4.9, 8.2, 14.28], [-1.16, 10.28, 14.49], [3.29, 12.28, 14.82], [1.08, 9.05, 15.02], [-0.32, 14.23, 15.62], [4.99, 13.44, 16.22], [2.04, 10.87, 16.43], [4.38, 7.92, 16.75], [6.27, 9.74, 16.96], [0.34, 12.41, 17.39], [1.17, 15.03, 17.62], [3.76, 10.1, 18.05], [5.65, 11.92, 18.26], [0.35, 8.97, 18.58], [4.16, 14.0, 18.79], [1.82, 13.21, 19.39], [1.3, 10.79, 19.99], [5.86, 15.16, 20.19], [3.54, 9.56, 20.52], [5.13, 11.64, 20.73], [-0.06, 13.65, 21.16], [2.44, 14.77, 21.38], [5.78, 9.19, 21.81], [-0.28, 11.27, 22.02], [4.17, 13.26, 22.35], [1.96, 10.03, 22.55], [1.46, 7.63, 23.19], [5.92, 14.45, 23.67], [2.92, 11.85, 23.96], [5.2, 8.86, 24.38], [-0.58, 10.71, 24.48], [1.3, 13.42, 24.98], [2.83, 8.52, 25.29], [4.62, 11.21, 25.61], [-1.04, 12.92, 25.79], [0.99, 9.92, 26.23], [4.93, 14.79, 26.18], [2.57, 14.4, 27.12], [1.82, 11.95, 27.46], [-0.33, 8.49, 27.83], [4.15, 11.18, 28.12], [-1.37, 12.6, 28.3], [4.85, 8.97, 27.36], [3.02, 4.95, 41.32], [5.79, 6.95, 41.32], [5.58, 4.05, 39.61], [2.93, 2.15, 39.84], [5.77, 6.92, 38.07], [3.04, 4.98, 38.07], [2.93, 2.15, 36.37], [5.58, 4.05, 36.37], [3.06, 5.0, 34.69], [5.74, 6.87, 34.71], [5.56, 4.02, 33.11], [2.92, 2.17, 33.0], [5.81, 6.94, 31.38], [3.04, 4.97, 31.28], [2.81, 1.98, 29.56], [5.67, 4.32, 29.96], [0.67, 8.75, 41.32], [3.44, 10.75, 41.32], [3.23, 7.85, 39.61], [0.58, 5.95, 39.84], [3.42, 10.71, 38.07], [0.69, 8.78, 38.07], [0.58, 5.95, 36.37], [3.23, 7.85, 36.37], [0.75, 8.75, 34.71], [3.38, 10.69, 34.76], [3.27, 7.82, 33.05], [0.59, 5.93, 32.99], [3.36, 10.71, 31.56], [0.84, 8.84, 31.35], [0.66, 6.16, 29.49], [3.39, 7.87, 29.7], [5.96, 12.55, 41.32], [1.09, 14.55, 41.32], [0.88, 11.65, 39.61], [5.88, 9.75, 39.84], [1.07, 14.51, 38.07], [5.98, 12.58, 38.07], [5.88, 9.75, 36.37], [0.88, 11.65, 36.37], [6.03, 12.62, 34.8], [1.01, 14.52, 34.73], [0.87, 11.64, 33.17], [5.91, 9.7, 33.2], [1.04, 14.53, 31.5], [5.94, 12.57, 31.69], [5.9, 9.84, 30.04], [0.74, 11.8, 30.0], [5.37, 1.15, 41.32], [0.5, 3.15, 41.32], [0.28, 0.25, 39.61], [3.53, 13.55, 39.84], [0.47, 3.12, 38.07], [5.39, 1.18, 38.07], [3.53, 13.55, 36.37], [0.28, 0.25, 36.37], [5.41, 1.21, 34.74], [0.45, 3.13, 34.7], [0.26, 0.31, 33.11], [3.49, 13.6, 33.14], [0.44, 3.13, 31.34], [5.44, 1.21, 31.33], [3.47, 13.44, 29.83], [-1.39, 15.0, 29.86]], "relaxed_positions_A": [[6.13, 3.39, 7.05], [4.46, 6.59, 7.19], [6.7, 1.05, 6.68], [3.73, 4.06, 6.99], [1.03, 0.56, 8.09], [-0.39, 5.58, 7.88], [5.07, 4.87, 9.06], [2.4, 2.59, 8.68], [3.46, 6.91, 9.49], [6.18, 1.14, 9.25], [0.39, 3.79, 9.63], [1.08, 6.36, 10.02], [3.82, 1.62, 10.53], [5.85, 3.26, 10.83], [0.32, 0.43, 10.95], [4.15, 5.34, 11.46], [1.82, 4.62, 11.85], [1.3, 2.21, 12.46], [5.86, 6.58, 12.66], [3.54, 0.97, 12.99], [5.13, 3.05, 13.2], [-0.06, 5.07, 13.63], [2.44, 6.19, 13.85], [5.78, 0.61, 14.28], [-0.28, 2.69, 14.49], [4.17, 4.68, 14.82], [1.96, 1.45, 15.02], [0.56, 6.63, 15.62], [5.87, 5.84, 16.22], [2.91, 3.27, 16.43], [5.26, 0.32, 16.75], [7.15, 2.14, 16.96], [1.22, 4.81, 17.39], [2.04, 7.43, 17.62], [4.64, 2.5, 18.05], [6.53, 4.32, 18.26], [1.22, 1.37, 18.58], [5.04, 6.4, 18.79], [2.7, 5.61, 19.39], [2.18, 3.19, 19.99], [6.74, 7.56, 20.19], [4.42, 1.96, 20.52], [6.01, 4.04, 20.73], [0.82, 6.05, 21.16], [3.32, 7.17, 21.38], [6.66, 1.59, 21.81], [0.6, 3.67, 22.02], [5.05, 5.67, 22.35], [2.83, 2.44, 22.55], [2.37, 0.02, 23.22], [6.76, 6.85, 23.71], [3.78, 4.27, 23.94], [6.12, 1.28, 24.27], [0.33, 3.03, 24.4], [2.18, 5.84, 24.94], [3.83, 0.86, 25.28], [5.53, 3.57, 25.51], [-0.07, 5.14, 25.81], [2.17, 2.56, 26.03], [5.99, 6.94, 26.3], [3.52, 6.69, 27.04], [2.58, 4.45, 27.78], [0.58, 1.28, 27.61], [4.78, 3.17, 27.85], [-0.03, 3.69, 28.04], [5.6, 0.95, 28.49], [5.25, 10.99, 7.05], [3.58, 14.18, 7.19], [5.83, 8.64, 6.68], [2.86, 11.66, 6.99], [0.15, 8.16, 8.09], [-1.27, 13.18, 7.88], [4.19, 12.47, 9.06], [1.52, 10.18, 8.68], [2.58, 14.51, 9.49], [5.31, 8.74, 9.25], [-0.49, 11.39, 9.63], [0.2, 13.96, 10.02], [2.94, 9.22, 10.53], [4.97, 10.86, 10.83], [-0.56, 8.03, 10.95], [3.27, 12.94, 11.46], [0.95, 12.22, 11.85], [0.43, 9.81, 12.46], [4.98, 14.17, 12.66], [2.66, 8.57, 12.99], [4.25, 10.65, 13.2], [-0.94, 12.67, 13.63], [1.57, 13.79, 13.85], [4.9, 8.2, 14.28], [-1.16, 10.28, 14.49], [3.29, 12.28, 14.82], [1.08, 9.05, 15.02], [-0.32, 14.23, 15.62], [4.99, 13.44, 16.22], [2.04, 10.87, 16.43], [4.38, 7.92, 16.75], [6.27, 9.74, 16.96], [0.34, 12.41, 17.39], [1.17, 15.03, 17.62], [3.76, 10.1, 18.05], [5.65, 11.92, 18.26], [0.35, 8.97, 18.58], [4.16, 14.0, 18.79], [1.82, 13.21, 19.39], [1.3, 10.79, 19.99], [5.86, 15.16, 20.19], [3.54, 9.56, 20.52], [5.13, 11.64, 20.73], [-0.06, 13.65, 21.16], [2.44, 14.77, 21.38], [5.78, 9.19, 21.81], [-0.28, 11.27, 22.02], [4.17, 13.26, 22.35], [1.96, 10.03, 22.55], [1.45, 7.64, 23.18], [5.91, 14.43, 23.72], [2.92, 11.84, 23.97], [5.22, 8.85, 24.38], [-0.56, 10.7, 24.51], [1.3, 13.4, 25.02], [2.83, 8.5, 25.29], [4.63, 11.16, 25.64], [-1.06, 12.91, 25.85], [0.99, 9.88, 26.29], [5.01, 14.86, 26.25], [2.63, 14.36, 27.1], [1.92, 11.9, 27.5], [-0.31, 8.42, 27.91], [4.22, 11.14, 28.19], [-1.36, 12.59, 28.39], [4.84, 8.87, 27.56], [3.05, 4.97, 41.26], [5.83, 6.97, 41.26], [5.61, 4.07, 39.55], [2.97, 2.17, 39.78], [5.8, 6.93, 38.0], [3.07, 5.0, 38.0], [2.97, 2.17, 36.31], [5.62, 4.07, 36.31], [3.08, 5.01, 34.65], [5.79, 6.91, 34.68], [5.57, 4.06, 33.1], [2.95, 2.18, 33.0], [5.88, 6.98, 31.47], [3.11, 5.01, 31.27], [2.8, 2.06, 29.7], [5.8, 4.43, 29.99], [0.7, 8.77, 41.26], [3.48, 10.77, 41.26], [3.26, 7.87, 39.55], [0.62, 5.97, 39.78], [3.45, 10.73, 38.0], [0.72, 8.8, 38.0], [0.62, 5.97, 36.31], [3.26, 7.87, 36.31], [0.76, 8.77, 34.68], [3.43, 10.72, 34.74], [3.3, 7.87, 33.05], [0.66, 5.94, 33.0], [3.4, 10.72, 31.56], [0.87, 8.88, 31.36], [0.74, 6.21, 29.59], [3.44, 7.81, 29.84], [6.0, 12.57, 41.26], [1.12, 14.57, 41.26], [0.91, 11.67, 39.55], [5.91, 9.77, 39.78], [1.1, 14.53, 38.0], [6.02, 12.6, 38.0], [5.91, 9.77, 36.31], [0.91, 11.67, 36.31], [6.05, 12.63, 34.76], [1.06, 14.54, 34.69], [0.91, 11.65, 33.15], [5.93, 9.76, 33.18], [1.05, 14.49, 31.46], [5.98, 12.58, 31.67], [5.92, 9.85, 30.08], [0.77, 11.73, 30.0], [5.4, 1.17, 41.26], [0.53, 3.17, 41.26], [0.32, 0.27, 39.55], [3.56, 13.57, 39.78], [0.51, 3.14, 38.0], [5.42, 1.2, 38.0], [3.56, 13.57, 36.31], [0.32, 0.27, 36.31], [5.45, 1.22, 34.71], [0.47, 3.15, 34.66], [0.3, 0.3, 33.11], [3.52, 13.61, 33.11], [0.44, 3.12, 31.43], [5.43, 1.22, 31.39], [3.46, 13.39, 29.83], [-1.43, 15.05, 29.88]], "largest_force_eV_per_A": 0.031}, "notes_on_the_results": {"warnings": ["Alone, the slab of Al₆Ge₅ has states deep in its gap, as a face that isn't fully reconstructed does. Its bare levels, the dipole and the work may therefore be far from a real surface's, and so may the line-up where the crystals hardly bond.", "The joined cell has rearranged, moving an atom of Al in Al₆Ge₅ by 1.7 Å, and another search could end elsewhere.", "Alone, the slab of Al₆Ge₅ has rearranged, moving an atom of Al by 2.1 Å. Its bare levels are that slab's, and the work is measured against it.", "The method joins the film to the table's slab again only where under 0.5 J/m² of work is left, so this joined cell is the search's own, and may not be the lowest. A lower one would have a higher work, and could have another line-up and dipole.", "The comparison with measurements had each search's own bare slabs and joined cell, so it doesn't test a work that is found this way."]}, "run_times": ["structure search with the learned potential PET-MAD and D3 (196 atoms): 603 s on 16 vCPUs (AMD EPYC).", "r²SCAN+rVV10 potentials and edges of a bulk crystal in our DFT code (22 atoms): 7 s on 16 vCPUs (AMD EPYC).", "HSE06 band edges of a bulk crystal in our DFT code (22 atoms): 8 s on 60 vCPUs (AMD EPYC).", "r²SCAN+rVV10 relaxation of a slab in our DFT code, 5 runs (64 to 196 atoms): 80 to 1,137 s each on 16 vCPUs (Intel Xeon).", "r²SCAN+rVV10 single point of a slab in our DFT code, 5 runs (64 to 196 atoms): 38 to 835 s each on 16 vCPUs (Intel Xeon).", "r²SCAN+rVV10 single point of the table's slab in our DFT code (132 atoms): 162 s on 16 vCPUs (Intel Xeon).", "HSE06 band edges of Al₆Ge₅, at listed points and over the zone, in our DFT code (22 atoms): 22 s on 16 vCPUs (AMD EPYC)."]}